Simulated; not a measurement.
{"material": "amorphous Si₆₉Y₃₁ oxynitride with 29% N", "family": "silicate, aluminate and oxynitride glasses", "design": {"Al": 0, "Mg": 0, "Sr": 0, "La": 0, "Y": 31, "Sc": 0, "Ta": 0, "Ti": 0, "nitrogen": 29}, "nominal_atomic_percent": {"Si": 26.42, "Y": 11.87, "O": 43.81, "N": 17.89}, "method": "One small cell of this glass, which a learned potential quenched from the melt. r²SCAN in the DFT code relaxed the atoms without spin, in a cell whose volume the potential had set, and HSE06 was run on the result. A gap lies between a cell's highest filled and lowest empty levels at Γ, so tail and defect states count. The formation energy is from the elements' crystals and O₂ and N₂ molecules, with no correction. The quench is many orders of magnitude faster than any real melt's, and the glass has no hydrogen or pores, so a deposited film may be denser or lighter. This composition may crystallise, unmix or lose nitrogen when it is really melted.", "check_against_measurements": "None of these values has been checked against measurements.", "atoms_in_the_cell": {"N": 15, "O": 35, "Si": 22, "Y": 9}, "shows_crystalline_order": false, "formation_energy_ev_per_atom": -2.557, "r2scan_gap_ev": 3.747, "hse06_gap_ev": 4.641, "relaxation": {"converged": true, "steps": 6, "energy_change_ev": -0.157, "largest_force_left_ev_per_angstrom": 0.045}, "structure_from_the_learned_potential": {"cubic_cell_side_angstrom": 10.187, "positions_angstrom": {"N": [[4.996, 3.321, 0.571], [7.254, 8.306, 1.738], [7.269, 3.419, 8.899], [7.464, 5.953, 7.267], [6.317, 2.079, 3.915], [3.158, 9.93, 8.386], [1.439, 9.914, 0.541], [8.107, 0.12, 3.467], [5.61, 5.59, 9.383], [10.168, 8.463, 2.717], [0.269, 2.096, 1.89], [5.27, 5.721, 2.026], [4.653, 4.342, 4.759], [3.354, 5.876, 10.121], [0.638, 2.987, 6.937]], "O": [[2.991, 9.437, 5.848], [0.638, 0.161, 7.279], [9.402, 5.993, 3.61], [7.026, 1.561, 0.848], [9.35, 7.921, 7.892], [0.934, 4.935, 9.179], [9.174, 2.983, 4.765], [10.175, 1.665, 9.398], [9.798, 7.896, 5.398], [5.139, 9.829, 3.55], [9.06, 10.111, 0.909], [4.906, 6.93, 4.271], [6.169, 1.002, 8.264], [2.704, 8.714, 2.502], [7.625, 3.989, 1.293], [0.149, 5.639, 6.761], [1.63, 4.522, 1.522], [1.143, 7.078, 0.772], [0.831, 1.084, 4.878], [3.003, 2.346, 2.322], [8.102, 6.243, 9.611], [2.666, 1.989, 9.961], [4.33, 7.372, 7.617], [4.272, 1.666, 5.559], [1.61, 7.864, 7.222], [1.434, 3.473, 4.017], [7.024, 5.283, 3.85], [6.787, 10.025, 5.641], [8.597, 1.488, 7.289], [6.531, 3.034, 6.38], [6.935, 8.557, 8.358], [4.828, 8.167, 10.164], [1.689, 6.803, 4.414], [2.632, 4.863, 7.108], [4.273, 0.533, 0.703]], "Si": [[0.234, 7.204, 3.918], [5.348, 2.827, 5.107], [7.901, 7.277, 8.261], [1.361, 8.516, 1.599], [3.845, 2.156, 0.902], [7.083, 2.201, 7.683], [5.395, 5.424, 3.721], [1.18, 4.528, 7.594], [7.074, 5.131, 8.702], [4.74, 5.043, 0.583], [4.477, 6.897, 9.165], [6.485, 0.402, 4.097], [1.487, 3.14, 2.384], [0.176, 7.275, 6.838], [8.595, 9.203, 2.256], [6.714, 3.035, 0.32], [0.551, 2.665, 5.146], [2.838, 0.315, 9.888], [0.179, 0.929, 0.67], [1.729, 5.611, 0.285], [2.093, 9.467, 7.214], [0.005, 1.629, 7.81]], "Y": [[6.555, 9.76, 0.002], [5.103, 9.573, 7.06], [3.372, 6.292, 5.745], [3.087, 0.55, 4.112], [8.316, 4.93, 5.477], [4.81, 8.015, 2.297], [9.07, 10.087, 5.499], [7.826, 6.111, 1.888], [8.245, 2.364, 2.746]]}}, "structure_relaxed_by_dft": {"cubic_cell_side_angstrom": 10.187, "positions_angstrom": {"N": [[5.007, 3.325, 0.563], [7.278, 8.312, 1.712], [7.246, 3.418, 8.879], [7.412, 5.958, 7.228], [6.315, 2.072, 3.905], [3.17, 9.941, 8.409], [1.456, 9.933, 0.562], [8.096, 0.1, 3.486], [5.636, 5.62, 9.384], [0.0, 8.472, 2.715], [0.295, 2.117, 1.916], [5.295, 5.714, 2.01], [4.646, 4.318, 4.741], [3.369, 5.867, 10.104], [0.626, 3.007, 6.947]], "O": [[2.948, 9.449, 5.868], [0.641, 0.192, 7.307], [9.39, 6.03, 3.608], [7.02, 1.54, 0.812], [9.306, 7.947, 7.866], [0.93, 4.951, 9.198], [9.182, 3.034, 4.748], [10.154, 1.68, 9.413], [9.791, 7.9, 5.4], [5.134, 9.811, 3.595], [9.078, 10.157, 0.943], [4.969, 6.886, 4.268], [6.152, 0.985, 8.259], [2.722, 8.72, 2.503], [7.612, 3.971, 1.262], [0.154, 5.666, 6.774], [1.664, 4.539, 1.548], [1.176, 7.082, 0.781], [0.776, 1.086, 4.893], [3.033, 2.352, 2.331], [8.117, 6.23, 9.575], [2.662, 2.013, 9.957], [4.334, 7.362, 7.598], [4.271, 1.618, 5.543], [1.589, 7.894, 7.277], [1.467, 3.464, 4.044], [7.043, 5.194, 3.787], [6.792, 10.048, 5.662], [8.587, 1.488, 7.29], [6.497, 2.996, 6.372], [6.895, 8.528, 8.372], [4.802, 8.171, 10.16], [1.701, 6.785, 4.418], [2.644, 4.835, 7.144], [4.267, 0.552, 0.716]], "Si": [[0.256, 7.214, 3.922], [5.326, 2.801, 5.091], [7.879, 7.263, 8.241], [1.379, 8.524, 1.605], [3.849, 2.176, 0.894], [7.047, 2.191, 7.675], [5.411, 5.381, 3.697], [1.182, 4.549, 7.616], [7.07, 5.125, 8.673], [4.759, 5.044, 0.562], [4.486, 6.901, 9.15], [6.482, 0.404, 4.113], [1.522, 3.15, 2.406], [0.175, 7.296, 6.848], [8.609, 9.216, 2.255], [6.71, 3.016, 0.3], [0.537, 2.669, 5.143], [2.848, 0.339, 9.906], [0.207, 0.957, 0.696], [1.76, 5.613, 0.295], [2.086, 9.485, 7.252], [10.175, 1.654, 7.824]], "Y": [[6.512, 9.731, 0.004], [5.081, 9.584, 7.04], [3.427, 6.212, 5.742], [3.07, 0.504, 4.096], [8.312, 4.963, 5.426], [4.818, 7.992, 2.319], [9.038, 10.084, 5.529], [7.815, 6.101, 1.831], [8.221, 2.363, 2.737]]}}, "run_times": ["a learned potential's quench at 7 K/ps in LAMMPS, 4 melts to a run, 4 runs (397 to 402 atoms): 4,576 to 4,614 s each on 4 vCPUs (AMD EPYC).", "a learned potential's quench of 6 small cells in LAMMPS (81 atoms): 184 s on 4 vCPUs (AMD EPYC).", "r²SCAN relaxation, 6 runs (81 atoms): 26 to 45 s each on 16 vCPUs (AMD EPYC, Intel Xeon).", "r²SCAN single point, 6 runs (81 atoms): 5 to 21 s each on 16 vCPUs (AMD EPYC, Intel Xeon).", "HSE06 single point, 6 runs (81 atoms): 13 to 42 s each on 16 vCPUs (AMD EPYC, Intel Xeon)."]}